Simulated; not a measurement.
{"series": "Adsorption of the methylaluminium chlorides on Co(0001), with a full layer of H in fcc hollows", "what_changes": "the number of Cl", "about": "These values are gathered from the members' own records, and the series may have further members that aren't given here. A pair of members is compared in the methods that have both. The methods disagree on it if two put it in opposite orders, each by more than any stated margin, and it's otherwise too close to tell if one is within that margin. Signs are counted likewise. A percentage is null where the mean size is within the margin. Agreement between methods doesn't show that they're right.", "quantities": [{"quantity": "adsorption energy, in eV", "methods_and_checks": ["Plane-wave PAW DFT, with one adsorbate in a periodic slab's cell. A learned potential proposed the poses, r²SCAN+rVV10 relaxed the best, and the other functionals took its lowest structure, which they relaxed again on metals and left as it was elsewhere, so another form may be lower in them. Each value is for the lowest structure found in which the adsorbate stays whole, counted from the clean slab and the free adsorbate, and is negative for binding. A member that reacted in every start, or in effect in its lowest structure, is missing. Reactions weren't searched for and no barrier was calculated, so a member with no remark on a lower product may be only metastable too. Members can also differ in their cell, as each one's coverage shows, and unlike surfaces in their slab's thickness and in how fully they're ended."], "members": [{"member": "AlMe3", "note": "1.2 per nm²; no bond to the surface; counted from the monomer, though its vapour can be largely dimers; its class is unchecked against measurements", "r²SCAN+rVV10": -0.59, "rev-vdW-DF2": -0.5, "vdW-DF2": -0.47}, {"member": "AlMe2Cl", "note": "1.2 per nm²; no bond to the surface; counted from the monomer, though its vapour can be largely dimers; its class is unchecked against measurements", "r²SCAN+rVV10": -0.59, "rev-vdW-DF2": -0.49, "vdW-DF2": -0.46}, {"member": "AlCl3", "note": "1.2 per nm²; Al partly bonded to the surface's H at 1.94 Å; counted from the monomer, though its vapour can be largely dimers; its class is unchecked against measurements", "r²SCAN+rVV10": -0.7, "rev-vdW-DF2": -0.5, "vdW-DF2": -0.43}], "agreement": {"margin": 0.05, "rev-vdW-DF2 against r²SCAN+rVV10": {"on_each_member's_sign": {"agree": 3, "disagree": 0}, "on_each_pair's_order": {"agree": 0, "disagree": 0, "too_close_to_tell": 3}, "mean_difference": 0.13, "mean_absolute_difference_as_percent_of_the_mean_size": 20.7, "mean_absolute_difference_in_changes_between_members_as_percent_of_their_mean_size": 100.0}, "vdW-DF2 against r²SCAN+rVV10": {"on_each_member's_sign": {"agree": 3, "disagree": 0}, "on_each_pair's_order": {"agree": 0, "disagree": 0, "too_close_to_tell": 3}, "mean_difference": 0.173, "mean_absolute_difference_as_percent_of_the_mean_size": 27.7, "mean_absolute_difference_in_changes_between_members_as_percent_of_their_mean_size": 136.4}}}]}